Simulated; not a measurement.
{"material": "P2₁/m Nb₂Se₃(10-1) on I-42d AgGaSe₂(110)", "family": "metals on semiconductors and insulators", "design": {"substrate": "AgGaSe2", "film": "Nb2Se3", "fit": 1}, "method": "One abrupt interface between two stoichiometric slabs in vacuum, at 0 K, with the film strained to the substrate. Indices are on the axes of each space group's standard setting. Each crystal was relaxed beforehand in r²SCAN+rVV10 in VASP. The learned potential PET-MAD ranked its faces and endings, and with D3 chose the arrangement, and but for magnetic metals and some other magnets set the film's thinning and inner displacements and each slab's far face, which DFT holds as they are. r²SCAN+rVV10 in our DFT code (PAW, 480 eV, dipole correction) relaxed up to 6 Å on each side of the interface, and the same atoms of each slab alone, for up to three pairs of endings. The values are those of the pair with the highest work of separation less the cost of its two cuts, which is the potential's less what the bare slabs gain in DFT. Band edges are those of the unstrained bulk crystals in HSE06, plus any spin–orbit shift from r²SCAN in VASP, lined up by the atoms' potentials in each slab's middle, and followed to the interface along any field there.", "check_against_measurements": {"summary": "The barriers were compared with published measurements on 249 pairs, whatever face was measured and with a pair's two barriers related by its measured gap, and were 0.45 eV off for electrons and 0.53 for holes (root mean square), with the largest misses on wide gaps. Their differences between two substrates under one metal beat predicting none, though for electrons only narrowly without the gaps of over 5 eV, but those between two metals on one substrate didn't: they were 0.44 eV off against 0.38, though 70% of those measured at 0.2 eV or more had the right sign. The works were compared with those of 62 pairs, mostly from liquid drops on ceramics or glass and then raised by 28% (the median by which the solid metals' calculated surface energies exceed their liquids' measured surface tensions), and were 0.76 J/m² too high on average, most of all on nitrides, SiC and diamond, and their differences were worse than predicting none (1.04 against 0.54 J/m²). The dipole is unchecked. Where two metals' barriers were calculated to differ by 0.65 eV or more, the measured difference was typically a third of that, so a ranking of metals is the calculation's, and may not hold in real contacts. The 25 electron barriers that were calculated at 0.6 eV or less, with 1.5 eV or more for holes, were 0.5 eV too low on average. About a fifth of the library was added after this comparison: most of its magnets, ordered alloys and semimetals, every crystal of over 24 atoms, and those with Pr, Nd or a noble gas. Eleven electron barriers with those metals, seven of them Cr's, were then 0.77 eV off, or 0.43 without Cr on BN, which was 2.2 eV too low. Three more were stopped unfinished.", "properties": {"electron barrier": {"bar": "missed, with an error in a change of substrate of 0.63 eV, against a bar of 0.40 and 1.31 for predicting no change", "least_change_taken_as_resolved": "0.65 eV"}, "hole barrier": {"bar": "missed, with an error in a change of substrate of 0.80 eV, against a bar of 0.40 and 1.71 for predicting no change", "least_change_taken_as_resolved": "0.8 eV"}}, "failed": {"a barrier's change between two metals on one substrate": "an error of 0.44 eV, against a bar of 0.40 and 0.38 for predicting no change", "work of separation": "an error in a change of 1.04 J/m², against a bar of 0.45 and 0.54 for predicting no change"}}, "known_limit": "Against measurements of liquid metals on crystals with a gap, this method's works of separation did worse than predicting no change. They are those of ideal, clean faces, and can be many times the measured ones, above all on diamond, SiC and nitrides. Our DFT code often warns that a k-mesh, which is shifted off Γ, lacks the crystal's symmetry. For 107 bulk crystals with that warning, the HSE06 gaps were within 0.1 eV of VASP's. Its effect on the slabs is untested.", "warnings": ["Nothing tests how far the two crystals would react in time, or whether this interface could be grown. Other faces, endings or oxygen contents can give very different values."], "caution": "Some of these results are doubtful; see the notes after them.", "substrate": {"formula": "AgGaSe2", "space_group": "I-42d", "lattice_lengths_A": [5.982, 5.982, 10.955], "face": "(110)", "cells_in_the_ending": 1, "outer_planes_before_relaxing": "AgGaSe₂, AgGaSe₂ at 2.2 Å", "on_the_relaxed_bare_face": "each element's outermost atom lies at a depth of 0.0 Å for Se, 1.1 Å for Ag and 1.1 Å for Ga", "hse06_gap_eV": 1.39, "r2scan_rvv10_gap_without_spin_orbit_coupling_eV": 0.83, "spin_orbit_coupling_included": true, "bare_ionisation_energy_eV": 5.96, "bare_electron_affinity_eV": 4.57}, "film": {"formula": "Nb2Se3", "space_group": "P2_1/m", "lattice_lengths_A": [6.554, 3.453, 9.237], "face": "(10-1)", "cells_in_the_ending": 1, "outer_planes_before_relaxing": "Se₂, NbSe at 0.6 Å, Nb₂ at 1.8 Å, NbSe at 3.1 Å", "on_the_relaxed_bare_face": "each element's outermost atom lies at a depth of 0.0 Å for Se and 1.0 Å for Nb", "note": "The lattice lengths are the unstrained crystal's, and the bare levels the strained film's.", "bare_work_function_eV": 4.87}, "fit": "4 cells of Nb₂Se₃(10-1) on 3 of AgGaSe₂(110), with [010] along [1-11], in 139.0 Å² and 212 atoms; the film is strained by +4.8% and −3.6% in the plane and −0.3% along its normal", "values": {"electron_barrier_eV": 0.17, "hole_barrier_eV": 1.21, "work_of_separation_J_per_m2": 0.28, "shortest_distance_across_A": 3.1, "interface_dipole_eV": 0.13}, "standard_errors": {"electron_barrier_eV": 0.2, "hole_barrier_eV": 0.2, "interface_dipole_eV": 0.2}, "definitions": {"electron_barrier_eV": "The substrate's conduction edge less the Fermi level.", "hole_barrier_eV": "The Fermi level less the substrate's valence edge.", "work_of_separation_J_per_m2": "The energy to part the interface into two relaxed slabs, with the film still strained.", "shortest_distance_across_A": "The shortest distance between an atom of the substrate and one of the film.", "interface_dipole_eV": "How far joining raises the film's levels against the substrate's, from where a common vacuum level puts them.", "standard_errors": "Rough allowances for tied endings, a field in a slab, charge in r²SCAN's bands or a semimetal's gap on the k-mesh. They aren't statistical, and leave out the method's own error."}, "search": ["the learned potential PET-MAD, with D3's dispersion, relaxed 32 placings, and has a work of separation of 0.32 J/m² for this one", "AgGaSe₂ ends, before relaxing and in one cell of its face, in AgGaSe₂, AgGaSe₂ at 2.2 Å", "Nb₂Se₃ ends, before relaxing and in one cell of its face, in Se₂, NbSe at 0.6 Å, Nb₂ at 1.8 Å, NbSe at 3.1 Å"], "other_endings": [], "bonding": "shortest distance across 3.10 Å (Nb–Se, the film's atom first); contacts within 1.17 times their covalent radii and 0.7 Å of both atoms' shortest: Nb–Se 0.7 per nm² at 3.10 Å", "structure": {"cell_A": [[6.92, 0.0, 0.0], [1.669, 20.086, 0.0], [0.0, 0.0, 48.0]], "symbols": "Se Ag Ga Se Se Ag Ga Se Se Ag Ga Se Se Ag Ga Se Se Ag Ga Se Se Ag Ga Se Se Ag Ga Se Se Ag Ga Se Se Ag Ga Se Se Ag Ga Se Se Ag Ga Se Se Ag Ga Se Se Ag Ga Se Se Ag Ga Se Se Ag Ga Se Se Ag Ga Se Se Ag Ga Se Se Ag Ga Se Se Ag Ga Se Se Ag Ga Se Se Ag Ga Se Se Ag Ga Se Se Ag Ga Se Se Ag Ga Se Se Ag Ga Se Se Ag Ga Se Se Ag Ga Se Se Ag Ga Se Se Ag Ga Se Se Ag Ga Se Se Ag Ga Se Se Ag Ga Se Se Ag Ga Se Se Se Se Nb Nb Nb Nb Se Se Se Se Se Se Nb Nb Nb Nb Se Se Se Se Se Se Nb Nb Nb Nb Se Se Se Se Se Se Nb Nb Nb Nb Se Se Se Se Se Se Nb Nb Nb Nb Se Se Se Se Se Se Nb Nb Nb Nb Se Se Se Se Se Se Nb Nb Nb Nb Se Se Se Se Se Se Nb Nb Nb Nb Se Se Se", "substrate_atoms": 132, "positions_from_the_learned_potential_A": [[2.89, 6.03, 6.95], [2.32, 3.78, 8.06], [6.45, 0.19, 8.07], [6.92, 2.49, 7.62], [6.27, 5.83, 9.52], [5.42, 19.93, 9.37], [6.02, 3.42, 9.63], [3.77, 2.53, 9.82], [0.27, 2.64, 11.61], [6.9, 0.01, 11.76], [2.58, 3.34, 11.75], [2.69, 5.75, 11.84], [3.59, 2.41, 13.73], [6.05, 3.35, 13.86], [3.46, 0.0, 13.86], [6.33, 5.96, 13.99], [2.87, 5.96, 15.84], [2.58, 3.35, 15.97], [6.92, 0.0, 15.97], [7.05, 2.41, 16.1], [6.17, 5.76, 17.96], [3.46, 0.0, 18.09], [6.05, 3.35, 18.09], [3.75, 2.61, 18.22], [0.29, 2.61, 20.07], [6.92, 0.0, 20.2], [2.58, 3.35, 20.2], [2.71, 5.76, 20.33], [3.59, 2.41, 22.19], [6.05, 3.35, 22.32], [3.46, 0.0, 22.32], [6.33, 5.96, 22.45], [2.84, 6.03, 24.4], [2.55, 3.42, 24.38], [0.02, 0.02, 24.42], [7.02, 2.43, 24.59], [6.21, 5.76, 26.43], [5.3, 19.84, 26.59], [5.96, 3.35, 26.57], [3.68, 2.5, 26.62], [7.06, 2.74, 28.62], [6.58, 0.19, 28.2], [2.3, 3.62, 28.17], [2.79, 5.59, 29.29], [1.14, 12.72, 6.95], [7.49, 10.48, 8.06], [4.7, 6.89, 8.07], [5.17, 9.19, 7.62], [4.52, 12.53, 9.52], [2.0, 6.54, 9.37], [4.27, 10.12, 9.63], [2.02, 9.23, 9.82], [5.44, 9.34, 11.61], [5.15, 6.71, 11.76], [7.75, 10.03, 11.75], [7.86, 12.45, 11.84], [1.84, 9.1, 13.73], [4.29, 10.04, 13.86], [1.71, 6.7, 13.86], [4.58, 12.66, 13.99], [1.12, 12.66, 15.84], [7.76, 10.04, 15.97], [5.17, 6.7, 15.97], [5.3, 9.1, 16.1], [4.42, 12.45, 17.96], [1.71, 6.7, 18.09], [4.29, 10.04, 18.09], [2.0, 9.31, 18.22], [5.46, 9.31, 20.07], [5.17, 6.7, 20.2], [7.76, 10.04, 20.2], [7.88, 12.45, 20.33], [1.84, 9.1, 22.19], [4.29, 10.04, 22.32], [1.71, 6.7, 22.32], [4.58, 12.66, 22.45], [1.16, 12.6, 24.27], [0.87, 9.97, 24.49], [5.18, 6.7, 24.44], [5.3, 9.11, 24.56], [4.46, 12.45, 26.36], [1.85, 6.42, 26.95], [4.25, 10.04, 26.54], [2.0, 9.14, 26.74], [5.39, 9.48, 28.58], [4.81, 6.92, 28.33], [7.5, 10.49, 28.1], [7.76, 12.57, 29.02], [6.31, 19.42, 6.95], [5.74, 17.17, 8.06], [2.95, 13.58, 8.07], [3.42, 15.89, 7.62], [2.77, 19.23, 9.52], [7.17, 13.24, 9.37], [2.52, 16.81, 9.63], [7.19, 15.92, 9.82], [3.69, 16.03, 11.61], [3.4, 13.4, 11.76], [6.0, 16.73, 11.75], [6.11, 19.14, 11.84], [7.01, 15.8, 13.73], [2.54, 16.74, 13.86], [6.88, 13.39, 13.86], [2.83, 19.35, 13.99], [6.29, 19.35, 15.84], [6.0, 16.74, 15.97], [3.42, 13.39, 15.97], [3.55, 15.8, 16.1], [2.67, 19.15, 17.96], [6.88, 13.39, 18.09], [2.54, 16.74, 18.09], [7.17, 16.0, 18.22], [3.71, 16.0, 20.07], [3.42, 13.39, 20.2], [6.0, 16.74, 20.2], [6.13, 19.15, 20.33], [7.01, 15.8, 22.19], [2.54, 16.74, 22.32], [6.88, 13.39, 22.32], [2.83, 19.35, 22.45], [6.33, 19.32, 24.26], [5.99, 16.7, 24.44], [3.43, 13.4, 24.41], [3.52, 15.81, 24.57], [2.73, 19.14, 26.36], [7.05, 13.1, 26.6], [2.47, 16.74, 26.54], [7.14, 15.85, 26.66], [3.64, 16.14, 28.57], [3.0, 13.6, 28.16], [5.73, 17.18, 28.02], [6.06, 19.22, 28.97], [3.92, 19.91, 40.95], [1.78, 16.6, 41.05], [3.22, 13.57, 40.56], [1.46, 11.73, 40.1], [2.09, 18.5, 39.37], [3.51, 16.02, 39.22], [3.24, 12.76, 38.05], [1.49, 10.86, 37.77], [3.81, 17.94, 37.59], [1.62, 14.78, 37.41], [3.21, 12.65, 35.21], [1.82, 19.54, 34.88], [3.33, 16.58, 34.81], [1.59, 14.67, 34.55], [1.55, 11.47, 33.4], [3.63, 18.96, 33.18], [3.33, 15.69, 32.47], [1.6, 13.84, 32.04], [3.01, 10.77, 31.4], [1.69, 17.55, 31.62], [3.09, 9.86, 40.95], [0.94, 6.56, 41.05], [2.38, 3.53, 40.56], [0.63, 1.69, 40.1], [1.26, 8.46, 39.37], [2.68, 5.98, 39.22], [2.41, 2.72, 38.05], [0.66, 0.82, 37.77], [2.98, 7.89, 37.59], [0.79, 4.74, 37.41], [2.38, 2.61, 35.18], [1.0, 9.49, 34.89], [2.51, 6.54, 34.71], [0.78, 4.63, 34.49], [0.7, 1.43, 33.38], [2.81, 8.92, 33.17], [2.52, 5.63, 32.34], [0.76, 3.78, 32.01], [2.16, 0.71, 31.39], [0.86, 7.54, 31.6], [7.38, 19.91, 40.95], [5.24, 16.6, 41.05], [6.68, 13.57, 40.56], [4.92, 11.73, 40.1], [5.55, 18.5, 39.37], [6.97, 16.02, 39.22], [6.7, 12.76, 38.05], [4.95, 10.86, 37.77], [7.27, 17.94, 37.59], [5.08, 14.78, 37.41], [6.67, 12.66, 35.15], [5.28, 19.53, 35.03], [6.78, 16.55, 34.83], [5.02, 14.67, 34.54], [4.56, 11.39, 33.33], [6.88, 18.87, 33.2], [6.81, 15.67, 32.49], [5.04, 13.84, 32.03], [6.51, 10.82, 31.75], [5.17, 17.52, 31.65], [6.55, 9.86, 40.95], [4.4, 6.56, 41.05], [5.84, 3.53, 40.56], [4.09, 1.69, 40.1], [4.72, 8.46, 39.37], [6.14, 5.98, 39.22], [5.87, 2.72, 38.05], [4.12, 0.82, 37.77], [6.44, 7.89, 37.59], [4.25, 4.74, 37.41], [5.85, 2.64, 35.14], [4.46, 9.48, 35.02], [5.96, 6.5, 34.79], [4.18, 4.64, 34.48], [3.72, 1.33, 33.32], [6.06, 8.83, 33.2], [5.98, 5.62, 32.43], [4.23, 3.76, 32.03], [5.67, 0.76, 31.72], [4.38, 7.54, 31.58]], "relaxed_positions_A": [[2.89, 6.03, 6.95], [2.32, 3.78, 8.06], [6.45, 0.19, 8.07], [6.92, 2.49, 7.62], [6.27, 5.83, 9.52], [5.42, 19.93, 9.37], [6.02, 3.42, 9.63], [3.77, 2.53, 9.82], [0.27, 2.64, 11.61], [6.9, 0.01, 11.76], [2.58, 3.34, 11.75], [2.69, 5.75, 11.84], [3.59, 2.41, 13.73], [6.05, 3.35, 13.86], [3.46, 0.0, 13.86], [6.33, 5.96, 13.99], [2.87, 5.96, 15.84], [2.58, 3.35, 15.97], [6.92, 0.0, 15.97], [7.05, 2.41, 16.1], [6.17, 5.76, 17.96], [3.46, 0.0, 18.09], [6.05, 3.35, 18.09], [3.75, 2.61, 18.22], [0.29, 2.61, 20.07], [6.92, 0.0, 20.2], [2.58, 3.35, 20.2], [2.71, 5.76, 20.33], [3.59, 2.41, 22.19], [6.05, 3.35, 22.32], [3.46, 0.0, 22.32], [6.33, 5.96, 22.45], [2.84, 6.05, 24.4], [2.54, 3.44, 24.37], [0.02, 0.01, 24.42], [7.02, 2.42, 24.59], [6.23, 5.75, 26.39], [5.31, 19.86, 26.59], [5.96, 3.35, 26.56], [3.68, 2.51, 26.59], [7.06, 2.75, 28.62], [6.6, 0.2, 28.21], [2.3, 3.63, 28.16], [2.85, 5.57, 29.27], [1.14, 12.72, 6.95], [7.49, 10.48, 8.06], [4.7, 6.89, 8.07], [5.17, 9.19, 7.62], [4.52, 12.53, 9.52], [2.0, 6.54, 9.37], [4.27, 10.12, 9.63], [2.02, 9.23, 9.82], [5.44, 9.34, 11.61], [5.15, 6.71, 11.76], [7.75, 10.03, 11.75], [7.86, 12.45, 11.84], [1.84, 9.1, 13.73], [4.29, 10.04, 13.86], [1.71, 6.7, 13.86], [4.58, 12.66, 13.99], [1.12, 12.66, 15.84], [7.76, 10.04, 15.97], [5.17, 6.7, 15.97], [5.3, 9.1, 16.1], [4.42, 12.45, 17.96], [1.71, 6.7, 18.09], [4.29, 10.04, 18.09], [2.0, 9.31, 18.22], [5.46, 9.31, 20.07], [5.17, 6.7, 20.2], [7.76, 10.04, 20.2], [7.88, 12.45, 20.33], [1.84, 9.1, 22.19], [4.29, 10.04, 22.32], [1.71, 6.7, 22.32], [4.58, 12.66, 22.45], [1.15, 12.61, 24.27], [0.86, 9.97, 24.49], [5.17, 6.71, 24.43], [5.29, 9.11, 24.57], [4.47, 12.44, 26.36], [1.86, 6.44, 27.0], [4.25, 10.04, 26.55], [1.99, 9.16, 26.73], [5.38, 9.47, 28.57], [4.86, 6.91, 28.31], [7.49, 10.49, 28.1], [7.76, 12.56, 29.04], [6.31, 19.42, 6.95], [5.74, 17.17, 8.06], [2.95, 13.58, 8.07], [3.42, 15.89, 7.62], [2.77, 19.23, 9.52], [7.17, 13.24, 9.37], [2.52, 16.81, 9.63], [7.19, 15.92, 9.82], [3.69, 16.03, 11.61], [3.4, 13.4, 11.76], [6.0, 16.73, 11.75], [6.11, 19.14, 11.84], [7.01, 15.8, 13.73], [2.54, 16.74, 13.86], [6.88, 13.39, 13.86], [2.83, 19.35, 13.99], [6.29, 19.35, 15.84], [6.0, 16.74, 15.97], [3.42, 13.39, 15.97], [3.55, 15.8, 16.1], [2.67, 19.15, 17.96], [6.88, 13.39, 18.09], [2.54, 16.74, 18.09], [7.17, 16.0, 18.22], [3.71, 16.0, 20.07], [3.42, 13.39, 20.2], [6.0, 16.74, 20.2], [6.13, 19.15, 20.33], [7.01, 15.8, 22.19], [2.54, 16.74, 22.32], [6.88, 13.39, 22.32], [2.83, 19.35, 22.45], [6.33, 19.31, 24.25], [5.99, 16.69, 24.45], [3.43, 13.4, 24.42], [3.51, 15.8, 24.57], [2.73, 19.13, 26.35], [7.07, 13.11, 26.63], [2.47, 16.74, 26.56], [7.14, 15.86, 26.66], [3.65, 16.11, 28.56], [3.0, 13.58, 28.17], [5.73, 17.19, 28.02], [6.06, 19.25, 28.95], [3.91, 19.93, 41.0], [1.76, 16.62, 41.1], [3.2, 13.59, 40.61], [1.44, 11.75, 40.16], [2.07, 18.52, 39.42], [3.5, 16.04, 39.28], [3.22, 12.78, 38.1], [1.47, 10.88, 37.82], [3.79, 17.96, 37.64], [1.61, 14.8, 37.46], [3.21, 12.67, 35.23], [1.86, 19.57, 34.92], [3.32, 16.56, 34.84], [1.57, 14.66, 34.55], [1.5, 11.52, 33.44], [3.65, 18.92, 33.22], [3.37, 15.68, 32.48], [1.61, 13.83, 32.05], [2.96, 10.72, 31.48], [1.69, 17.54, 31.63], [3.07, 9.88, 41.0], [0.92, 6.58, 41.1], [2.36, 3.55, 40.61], [0.61, 1.71, 40.16], [1.24, 8.48, 39.42], [2.66, 6.0, 39.28], [2.39, 2.74, 38.1], [0.64, 0.84, 37.82], [2.96, 7.91, 37.64], [0.77, 4.76, 37.46], [2.39, 2.64, 35.2], [1.04, 9.51, 34.93], [2.5, 6.51, 34.76], [0.75, 4.62, 34.49], [0.66, 1.49, 33.42], [2.82, 8.87, 33.21], [2.56, 5.63, 32.36], [0.78, 3.79, 32.01], [2.11, 0.66, 31.46], [0.87, 7.54, 31.6], [7.37, 19.93, 41.0], [5.22, 16.62, 41.1], [6.66, 13.59, 40.61], [4.91, 11.75, 40.16], [5.54, 18.52, 39.42], [6.96, 16.04, 39.28], [6.68, 12.78, 38.1], [4.93, 10.88, 37.82], [7.25, 17.96, 37.64], [5.07, 14.8, 37.46], [6.68, 12.69, 35.19], [5.3, 19.51, 35.06], [6.78, 16.54, 34.86], [5.02, 14.67, 34.54], [4.55, 11.35, 33.37], [6.91, 18.82, 33.25], [6.81, 15.65, 32.5], [5.04, 13.8, 32.05], [6.46, 10.77, 31.76], [5.18, 17.5, 31.64], [6.53, 9.88, 41.0], [4.38, 6.58, 41.1], [5.82, 3.55, 40.61], [4.07, 1.71, 40.16], [4.7, 8.48, 39.42], [6.12, 6.0, 39.28], [5.85, 2.74, 38.1], [4.1, 0.84, 37.82], [6.42, 7.91, 37.64], [4.23, 4.76, 37.46], [5.86, 2.66, 35.18], [4.47, 9.46, 35.06], [5.95, 6.49, 34.82], [4.2, 4.62, 34.49], [3.71, 1.3, 33.35], [6.1, 8.78, 33.25], [5.99, 5.62, 32.44], [4.24, 3.73, 32.04], [5.62, 0.71, 31.72], [4.39, 7.52, 31.58]], "largest_force_eV_per_A": 0.042}, "notes_on_the_results": {"warnings": ["The Fermi level has reached r²SCAN's own conduction band, whose carriers hold it back, so the barriers are less sure. The edges are read just behind the relaxed atoms."]}, "run_times": ["structure search with the learned potential PET-MAD and D3 (212 atoms): 452 s on 16 vCPUs (AMD EPYC).", "r²SCAN+rVV10 potentials and edges of a bulk crystal in our DFT code (8 atoms): 7 s on 16 vCPUs (Intel Xeon).", "HSE06 band edges of a bulk crystal in our DFT code (8 atoms): 15 s on 16 vCPUs (AMD EPYC).", "r²SCAN+rVV10 relaxation of a slab in our DFT code, 3 runs (80 to 212 atoms): 144 to 1,485 s each on 16 vCPUs (AMD EPYC, Intel Xeon).", "r²SCAN+rVV10 single point of a slab in our DFT code (212 atoms): 472 s on 60 vCPUs (Intel Xeon).", "r²SCAN+rVV10 single point of a slab in our DFT code, 2 runs (80 to 132 atoms): 91 to 294 s each on 16 vCPUs (AMD EPYC)."]}